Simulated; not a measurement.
{"property": "ideal tensile strength", "host": "C", "host_structure": "diamond-cubic", "load": "tension along [1 1 1]", "hydrostatic_pressure_GPa": -2, "series": ["The ideal strength of diamond-cubic C in tension along [1 1 1], by pressure"], "definition": "The crystal is stretched along [1 1 1], which is z, with its atoms and the other five stresses relaxed. The x axis is along [1 -1 0]. The pressure, which is negative in tension, is applied first and kept. Strains are from that state, and stresses are beyond it. The ideal strength is the first peak of the true stress against the engineering strain, along a path that keeps the cell's periodicity and the symmetry that the load leaves. It is an upper bound for a crystal with no defects, and real ones usually fail far below it.", "method": "r²SCAN, PBEsol and RPBE each relaxed the crystal and followed its own path, in VASP 6.6.1 (a patched build), in a cell of 2 atoms with 21,952 k-points and Gaussian smearing of 0.1 eV. All values are from plane waves to 600 eV and the PAW dataset C_GW_new. Stresses were corrected for the basis's Pulay stress. An optimiser of ours relaxed whatever the load's symmetry leaves free, until what was left should change the stress by about 1% or 0.02 GPa, though a point, even the peak, can be some 6% high where the crystal is about to give way. The highest point was then nudged, within that symmetry, and relaxed again more tightly. A fall of under 2% or 0.03 GPa isn't counted as a peak. The peak is the highest calculated point, so its strain can be off by half a step, and its stress can be about 2% low. HSE06 is a single point at r²SCAN's peak, on 512 k-points. Its stress is the slope of its energy along that path, with r²SCAN's change to the finer mesh added, so it only estimates its own peak. The runs had no spin. r²SCAN's path was tested near its highest stress, and further back if it was unstable there. The test took the phonons by finite displacements (Phonopy), at the 16 wavevectors of a supercell of 32 atoms with 216 k-points, and long waves in every direction from the elastic constants under that stress. It misses instabilities at other wavevectors, and any that has healed by that strain. Wavevectors are in the conventional cell's reciprocal vectors. Gaps are those on the k-mesh. There is no spin–orbit coupling, zero-point motion or temperature.", "known_errors": "Values of this sort haven't been checked against measurements. In a sample of cases, a finer k-mesh with less smearing moved most peaks by under 1%, but several metals' by up to 7%. Where a curve pauses, the mesh can also decide whether that pause counts as the first peak, and so change the value severalfold. Single points in a second code, our DFT code, on the same structures gave most peak stresses within 2%, and all over 1 GPa within 6%. Where PBEsol's peak was estimated in the same way as HSE06's, as a test, it missed that functional's own by 1% at the median, but by over 10% in a few cases.", "peak_stress_GPa": {"r2SCAN": 84.5, "PBEsol": 86.4, "RPBE": 77.0, "HSE06": 95.4}, "agreement": "The methods span 18.4 GPa, or 21% of their mean size.", "strain_at_the_peak_percent": {"r2SCAN": 12.5, "PBEsol": 12.5, "RPBE": 12.5}, "how_the_path_ends": {"r2SCAN, PBEsol and RPBE": "The stress passes through a smooth peak."}, "earlier_instability": "In r²SCAN no tested phonon or long wave is clearly unstable at a strain of 12.5%, where the stress is 100% of its highest.", "unstrained_crystal": {"space_group": "Fd-3m (227)", "conventional_cell_to_which_the_indices_refer": {"r2SCAN": {"a_ang": 3.564}, "PBEsol": {"a_ang": 3.56}, "RPBE": {"a_ang": 3.594}}, "structure_r2SCAN": {"cell_ang": [[-1.26, -0.727, 2.058], [1.26, -0.727, 2.058], [0.0, 1.455, 2.058]], "atoms_ang": ["C 0.000 0.000 0.000", "C 0.000 0.000 1.543"]}}, "path_r2SCAN": {"columns": ["strain_percent", "stress_GPa", "enthalpy_meV_per_atom", "volume_change_percent", "strain_along_x_percent", "strain_along_y_percent", "the_C–C_bond_that_stretches_most_ang", "gap_eV"], "rows": ["0.0 | 0.0 | 0.0 | 0.0 | 0.0 | 0.0 | 1.543 | 4.35", "1.0 | 11.8 | 2.1 | 0.9 | 0.0 | 0.0 | 1.558 | 4.32", "2.5 | 27.9 | 12.6 | 2.3 | -0.1 | -0.1 | 1.582 | 4.27", "5.0 | 50.8 | 47.4 | 4.6 | -0.2 | -0.2 | 1.625 | 4.13", "7.5 | 68.2 | 99.9 | 6.9 | -0.3 | -0.3 | 1.674 | 3.57", "10.0 | 80.0 | 165.0 | 9.3 | -0.3 | -0.3 | 1.729 | 2.51", "12.5 | 84.5 | 237.2 | 11.5 | -0.5 | -0.5 | 1.795 | 1.2", "13.8 | 84.2 | 273.8 | 12.6 | -0.5 | -0.5 | 1.83 | 0.51", "15.0 | 68.2 | 307.6 | 13.2 | -0.8 | -0.8 | 1.902 | 0.15"]}, "tests_of_stability_r2SCAN": {"columns": ["strain_percent", "lowest_phonon", "stiffness_of_the_softest_long_wave_GPa"], "rows": ["12.5 | 13.31 THz at q = (0.5, 0.5, 0) | 20.8"]}, "path_PBEsol_strain_percent_and_stress_GPa": "0.0 0.02; 1.0 11.6; 2.5 27.6; 5.0 50.4; 7.5 68.2; 10.0 80.6; 12.5 86.4; 13.3 86.3; 13.8 86.0; 14.4 85.5; 15.0 80.8", "path_RPBE_strain_percent_and_stress_GPa": "0.0 0.01; 1.0 10.9; 2.5 25.8; 5.0 46.9; 7.5 62.9; 10.0 73.4; 12.5 77.0; 13.8 76.2; 15.0 -69.8", "at_the_highest_stress_r2SCAN": {"space_group": "R-3m (166)", "stresses_xx_yy_zz_yz_xz_xy_GPa_tension_positive": [-0.03, -0.03, 84.5, 0.0, 0.0, 0.0], "bonds_in_the_cell_with_their_lengths_unstrained_and_here_ang": ["1 C–C: 1.54 to 1.79", "3 C–C: 1.54 to 1.54"], "structure": {"cell_ang": [[-1.254, -0.724, 2.315], [1.254, -0.724, 2.315], [0.0, 1.448, 2.315]], "atoms_ang": ["C 0.000 0.000 -0.029", "C 0.000 0.000 1.765"]}}, "gaps_there_on_HSE06's_mesh_eV": {"HSE06": 1.95, "r2SCAN": 1.2}, "run_times": ["r²SCAN relaxation of the crystal, in VASP, 2 runs (2 atoms): 29 to 60 s each on 16 vCPUs (AMD EPYC).", "r²SCAN relaxations along the path, in VASP (2 atoms): 356 s on 16 vCPUs (AMD EPYC).", "HSE06 single point at the peak, in VASP (2 atoms): 196 s on 32 vCPUs (AMD EPYC).", "r²SCAN single point at the peak, in VASP (2 atoms): 16 s on 16 vCPUs (AMD EPYC).", "r²SCAN phonons and stiffness of the unstrained crystal, in VASP (32 atoms): 606 s on 32 vCPUs (AMD EPYC).", "r²SCAN phonons and stiffness of the strained crystal, in VASP (32 atoms): 1,044 s on 32 vCPUs (AMD EPYC).", "PBEsol relaxation of the crystal, in VASP (2 atoms): 13 s on 16 vCPUs (AMD EPYC).", "PBEsol relaxations along the path, in VASP (2 atoms): 352 s on 16 vCPUs (AMD EPYC).", "RPBE relaxation of the crystal, in VASP (2 atoms): 19 s on 16 vCPUs (AMD EPYC).", "RPBE relaxations along the path, in VASP (2 atoms): 339 s on 16 vCPUs (Intel Xeon)."]}